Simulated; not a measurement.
{"series": "On chlorides, heavier halides and chlorinated surfaces, a metal atom takes 1 CNCH₃", "what_changes": "the surface", "about": "These values are gathered from the members' own records, and the series may have further members that aren't given here. A pair of members is compared in the methods that have both. The methods disagree on it if two put it in opposite orders, each by more than any stated margin, and it's otherwise too close to tell if one is within that margin. Signs are counted likewise. A percentage is null where the mean size is within the margin. Agreement between methods doesn't show that they're right.", "quantities": [{"quantity": "the energy to take up the last ligand, in eV"}, {"quantity": "the energy for the atom to leave with its ligands, in eV"}, {"quantity": "the energy of the whole removal from this site, in eV"}, {"quantity": "the energy of the whole removal from the bulk crystal, in eV", "methods_and_checks": ["A model of a step in thermal atomic layer etching. Materials and reagents are varied systematically, so this pair needn't be a known or workable etch. Each value is the energy of its equation's right side less the left, so a large positive one is a very unfavourable step. What isn't in square brackets is a gas. Each gas is the one written molecule, though some would condense or form dimers, as those of Al and Ga do strongly. Plane-wave PAW DFT, with no zero-point terms. Learned potentials proposed the structures, r²SCAN+rVV10 converged them, and any other method is a single point on those. RPBE has no dispersion term, so can put a state that dispersion binds, as it does a large adsorbed molecule, far too high. This sort of step hasn't been checked against measurements on surfaces. With two or more ligands on the atom, one search alone can miss a far lower form. "], "members": [{"member": "CuCl(110)", "note": "[Cu's share of the crystal] + CNCH₃ → CuCl(CNCH₃). It doesn't depend on the face. Its own record lists a doubt.", "r²SCAN+rVV10": -0.08, "HSE06-D3(BJ)": 0.25, "rev-vdW-DF2": -0.31, "RPBE": -0.97, "ωB97M-V": 0.22}, {"member": "CuCl₂(001)", "note": "[Cu's share of the crystal] + CNCH₃ → CuCl₂(CNCH₃). It doesn't depend on the face. Its own record lists a doubt.", "r²SCAN+rVV10": 0.59, "HSE06-D3(BJ)": 0.77, "rev-vdW-DF2": 0.35, "RPBE": -0.48}, {"member": "MgCl₂(10-14)", "note": "[Mg's share of the crystal] + CNCH₃ → MgCl₂(CNCH₃). It doesn't depend on the face.", "r²SCAN+rVV10": 1.6, "HSE06-D3(BJ)": 1.7, "rev-vdW-DF2": 1.39, "RPBE": 0.63, "ωB97M-V": 1.68}, {"member": "MnCl₂(10-14)", "note": "[Mn's share of the crystal] + CNCH₃ → MnCl₂(CNCH₃). It doesn't depend on the face.", "r²SCAN+rVV10": 1.29, "HSE06-D3(BJ)": 1.46, "rev-vdW-DF2": 0.95, "RPBE": 0.09, "ωB97M-V": 1.54}, {"member": "NiCl₂(10-14)", "note": "[Ni's share of the crystal] + CNCH₃ → NiCl₂(CNCH₃). In r²SCAN+rVV10 another spin of NiCl₂(CNCH₃) lies within 0.3 eV, which the other methods didn't calculate and may prefer. It doesn't depend on the face.", "r²SCAN+rVV10": 1.21, "HSE06-D3(BJ)": 1.32, "rev-vdW-DF2": 0.76, "RPBE": -0.18, "ωB97M-V": 1.51}], "agreement": {"margin": 0.03, "all methods but RPBE": {"on_each_member's_sign": {"agree": 4, "disagree": 1}, "on_each_pair's_order": {"agree": 9, "disagree": 0, "too_close_to_tell": 1}}, "all methods": {"on_each_member's_sign": {"agree": 2, "disagree": 3}, "on_each_pair's_order": {"agree": 9, "disagree": 0, "too_close_to_tell": 1}}, "HSE06-D3(BJ) against r²SCAN+rVV10": {"on_each_member's_sign": {"agree": 4, "disagree": 1}, "on_each_pair's_order": {"agree": 10, "disagree": 0}, "mean_difference": 0.178, "mean_absolute_difference_as_percent_of_the_mean_size": 18.7, "mean_absolute_difference_in_changes_between_members_as_percent_of_their_mean_size": 13.1}, "rev-vdW-DF2 against r²SCAN+rVV10": {"on_each_member's_sign": {"agree": 5, "disagree": 0}, "on_each_pair's_order": {"agree": 10, "disagree": 0}, "mean_difference": -0.294, "mean_absolute_difference_as_percent_of_the_mean_size": 30.8, "mean_absolute_difference_in_changes_between_members_as_percent_of_their_mean_size": 14.5}, "ωB97M-V against r²SCAN+rVV10": {"on_each_member's_sign": {"agree": 3, "disagree": 1}, "on_each_pair's_order": {"agree": 5, "disagree": 0, "too_close_to_tell": 1}, "mean_difference": 0.232, "mean_absolute_difference_as_percent_of_the_mean_size": 22.2, "mean_absolute_difference_in_changes_between_members_as_percent_of_their_mean_size": 13.9}, "RPBE against r²SCAN+rVV10": {"on_each_member's_sign": {"agree": 3, "disagree": 2}, "on_each_pair's_order": {"agree": 10, "disagree": 0}, "mean_difference": -1.1, "mean_absolute_difference_as_percent_of_the_mean_size": 115.7, "mean_absolute_difference_in_changes_between_members_as_percent_of_their_mean_size": 30.3}}}]}